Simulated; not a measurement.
{"material": "Pnma Sb₂Se₃(100) on F-43m CuI(100)", "family": "junctions of semiconductors and insulators", "design": {"substrate": "CuI", "film": "Sb2Se3", "fit": 1}, "method": "One abrupt interface between two stoichiometric slabs in vacuum, at 0 K, with the film strained to the substrate. Indices are on the axes of each space group's standard setting. Each crystal was relaxed beforehand in r²SCAN+rVV10 in VASP. The learned potential PET-MAD ranked its faces and endings, and with D3 chose the arrangement, and but for magnetic metals and some other magnets set the film's thinning and inner displacements and each slab's far face, which DFT holds as they are. r²SCAN+rVV10 in our DFT code (PAW, 480 eV, dipole correction) relaxed up to 6 Å on each side of the interface, and the same atoms of each slab alone, for up to three pairs of endings. The values are those of the pair with the highest work of separation less the cost of its two cuts, which is the potential's less what the bare slabs gain in DFT. Band edges are those of the unstrained bulk crystals in HSE06, plus any spin–orbit shift from r²SCAN in VASP, lined up by the atoms' potentials in each slab's middle, and followed to the interface along any field there.", "check_against_measurements": {"summary": "The valence offsets were compared with published measurements on 103 pairs, whatever face was measured, and the conduction offsets on 40, many of them derived from measured gaps. They were 0.91 and 0.93 eV off (root mean square). Half of the valence offsets were within 0.38 eV, but 19 missed by over 1 eV, and the worst by 3.9 eV. Sorted afterwards, those with a face that is said to be made neutral by a partly filled plane, or with a warning of a field, did no better than predicting no change, and those with a gap of over 6 eV were about 1.2 eV off. The work and the dipole are unchecked. About a fifth of the library was added after this comparison: most of its magnets, ordered alloys and semimetals, every crystal of over 24 atoms, and those with Pr, Nd or a noble gas.", "properties": {"valence offset": {"bar": "missed, with a mean error in a change of 0.92 eV, against a bar of 0.35 and 1.76 for predicting no change", "least_change_taken_as_resolved": "0.95 eV"}, "conduction offset": {"bar": "missed, with a mean error in a change of 0.70 eV, against a bar of 0.35 and 1.42 for predicting no change", "least_change_taken_as_resolved": "0.95 eV"}}}, "known_limit": "Our DFT code often warns that a k-mesh, which is shifted off Γ, lacks the crystal's symmetry. For 107 bulk crystals with that warning, the HSE06 gaps were within 0.1 eV of VASP's. Its effect on the slabs is untested.", "warnings": ["Nothing tests how far the two crystals would react in time, or whether this interface could be grown. Other faces, endings or oxygen contents can give very different values."], "caution": "Some of these results are doubtful; see the notes after them.", "substrate": {"formula": "CuI", "space_group": "F-43m", "lattice_lengths_A": [5.985, 5.985, 5.985], "face": "(100)", "cells_in_the_ending": 2, "outer_planes_before_relaxing": "Cu, I₂ at 1.5 Å, Cu₂ at 3.0 Å", "on_the_relaxed_bare_face": "each element's outermost atom lies at a depth of 0.0 Å for I and 0.8 Å for Cu", "hse06_gap_eV": 2.56, "r2scan_rvv10_gap_without_spin_orbit_coupling_eV": 1.67, "spin_orbit_coupling_included": true, "bare_ionisation_energy_eV": 5.77, "bare_electron_affinity_eV": 3.21}, "film": {"formula": "Sb2Se3", "space_group": "Pnma", "lattice_lengths_A": [11.993, 3.991, 11.636], "face": "(100)", "cells_in_the_ending": 1, "outer_planes_before_relaxing": "Se, SbSe at 0.9 Å, SbSe at 2.0 Å, SbSe at 3.0 Å", "on_the_relaxed_bare_face": "each element's outermost atom lies at a depth of 0.0 Å for Se and 0.8 Å for Sb", "note": "The lattice lengths are the unstrained crystal's, and the bare levels the strained film's.", "hse06_gap_eV": 1.34, "r2scan_rvv10_gap_without_spin_orbit_coupling_eV": 1.12, "spin_orbit_coupling_included": true, "bare_ionisation_energy_eV": 5.49, "bare_electron_affinity_eV": 4.15}, "fit": "3 cells of Sb₂Se₃(100) on 8 of CuI(100), with [010] along [001], in 143.3 Å² and 232 atoms; the film is strained by +2.9% and +0.0% in the plane and −0.9% along its normal", "values": {"valence_offset_eV": -0.55, "conduction_offset_eV": -1.77, "work_of_separation_J_per_m2": 0.23, "shortest_distance_across_A": 2.33, "interface_dipole_eV": -0.83, "alignment": "staggered (type II), with the lower conduction edge in Sb₂Se₃ and the higher valence edge in CuI"}, "standard_errors": {}, "definitions": {"valence_offset_eV": "The film's valence edge less the substrate's.", "conduction_offset_eV": "The film's conduction edge less the substrate's.", "work_of_separation_J_per_m2": "The energy to part the interface into two relaxed slabs, with the film still strained.", "shortest_distance_across_A": "The shortest distance between an atom of the substrate and one of the film.", "interface_dipole_eV": "How far joining raises the film's levels against the substrate's, from where a common vacuum level puts them."}, "search": ["the learned potential PET-MAD, with D3's dispersion, relaxed 32 placings of 2 pairs of endings, and has a work of separation of 0.26 J/m² for this one", "CuI(100) is made neutral by a partly filled outer plane, and ends, before relaxing and in 2 cells of its face, in Cu, I₂ at 1.5 Å, Cu₂ at 3.0 Å", "Sb₂Se₃ ends, before relaxing and in one cell of its face, in Se, SbSe at 0.9 Å, SbSe at 2.0 Å, SbSe at 3.0 Å"], "other_endings": ["in the same DFT with CuI ending in I, Cu₂ at 1.5 Å, I₂ at 3.0 Å, which ranks 0.26 J/m² behind: valence offset +0.72 eV, conduction offset −0.50 eV, dipole +0.13 eV and work of separation 0.13 J/m², with a bare ionisation energy of 6.08 eV for CuI and Se–I nearest across (its joined cell's furthest atom, of Cu, moved 0.89 Å; less sure, for a slab that may have changed form)"], "bonding": "shortest distance across 2.33 Å (Se–Cu, the film's atom first); contacts within 1.17 times their covalent radii and 0.7 Å of both atoms' shortest: Se–Cu 1.4 per nm² at 2.33–2.34 Å", "structure": {"cell_A": [[8.464, 8.464, 0.0], [-8.464, 8.464, 0.0], [0.0, 0.0, 57.6]], "symbols": "Cu I I Cu Cu I I Cu Cu I I Cu Cu I I Cu Cu I I Cu Cu I I Cu Cu I I Cu Cu I I Cu Cu I I Cu Cu I I Cu Cu I I Cu Cu I I Cu Cu I I Cu Cu I I Cu Cu I I Cu Cu I I Cu Cu I I Cu Cu I I Cu Cu I I Cu Cu I I Cu Cu I I Cu Cu I I Cu Cu I I Cu Cu I I Cu Cu I I Cu Cu I I Cu Cu I I Cu Cu I I Cu Se Sb Se Se Sb Sb Se Se Sb Se Se Sb Se Se Sb Sb Se Se Sb Se Se Sb Se Se Sb Sb Se Se Sb Se Se Sb Se Se Sb Sb Se Se Sb Se Se Sb Se Se Sb Sb Se Se Sb Se Se Sb Se Se Sb Sb Se Se Sb Se Se Sb Se Se Sb Sb Se Se Sb Se Se Sb Se Se Sb Sb Se Se Sb Se Se Sb Se Se Sb Sb Se Se Sb Se Se Sb Se Se Sb Sb Se Se Sb Se Se Sb Se Se Sb Sb Se Se Sb Se Se Sb Se Se Sb Sb Se Se Sb Se", "substrate_atoms": 112, "positions_from_the_learned_potential_A": [[2.11, 2.87, 7.64], [-0.12, 2.04, 6.83], [0.11, 6.28, 6.84], [4.21, 12.63, 8.33], [0.02, 4.15, 8.33], [2.11, 4.22, 9.99], [-2.12, 4.22, 9.93], [2.12, 2.12, 11.46], [2.12, 6.35, 11.46], [-0.0, 2.12, 12.95], [-0.0, 6.35, 12.95], [-4.23, 4.23, 14.45], [0.0, 4.23, 14.45], [2.12, 4.23, 15.94], [-2.12, 4.23, 15.94], [-2.12, 6.35, 17.44], [-2.12, 2.12, 17.44], [0.0, 2.12, 18.94], [0.0, 6.35, 18.94], [-4.23, 4.23, 20.43], [0.0, 4.23, 20.43], [2.13, 4.21, 21.92], [-2.11, 4.24, 21.9], [-2.2, 6.33, 23.47], [-2.08, 2.1, 23.44], [0.06, 1.82, 24.82], [-0.03, 6.36, 24.84], [-0.45, 4.09, 25.8], [-2.12, 7.1, 7.64], [-4.35, 6.28, 6.83], [-4.12, 10.52, 6.84], [-0.03, 16.86, 8.33], [-4.21, 8.39, 8.33], [-2.12, 8.46, 9.99], [-6.35, 8.45, 9.93], [-2.12, 6.35, 11.46], [-2.12, 10.58, 11.46], [-4.23, 6.35, 12.95], [-4.23, 10.58, 12.95], [0.0, 0.0, 14.45], [-4.23, 8.46, 14.45], [-2.12, 8.46, 15.94], [-6.35, 8.46, 15.94], [2.12, 2.12, 17.44], [-6.35, 6.35, 17.44], [-4.23, 6.35, 18.94], [-4.23, 10.58, 18.94], [0.0, 0.0, 20.43], [-4.23, 8.46, 20.43], [-2.12, 8.48, 21.94], [-6.33, 8.43, 21.9], [-6.23, 10.6, 23.5], [-6.3, 6.36, 23.63], [-4.18, 6.31, 25.12], [-4.19, 10.73, 25.07], [-5.09, 8.51, 24.29], [6.34, 7.1, 7.64], [4.11, 6.28, 6.83], [4.35, 10.52, 6.84], [-0.03, 8.39, 8.33], [4.25, 8.39, 8.33], [6.34, 8.46, 9.99], [2.11, 8.45, 9.93], [6.35, 6.35, 11.46], [6.35, 10.58, 11.46], [4.23, 6.35, 12.95], [4.23, 10.58, 12.95], [0.0, 8.46, 14.45], [4.23, 8.46, 14.45], [6.35, 8.46, 15.94], [2.12, 8.46, 15.94], [2.12, 10.58, 17.44], [2.12, 6.35, 17.44], [4.23, 6.35, 18.94], [4.23, 10.58, 18.94], [0.0, 8.46, 20.43], [4.23, 8.46, 20.43], [6.35, 8.41, 21.92], [2.11, 8.49, 21.91], [2.02, 10.61, 23.44], [2.14, 6.36, 23.43], [4.25, 6.32, 24.9], [4.21, 10.85, 24.77], [4.52, 8.6, 25.87], [2.11, 11.33, 7.64], [-0.12, 10.51, 6.83], [0.11, 14.75, 6.84], [-4.26, 12.63, 8.33], [0.02, 12.62, 8.33], [2.11, 12.69, 9.99], [-2.12, 12.68, 9.93], [2.12, 10.58, 11.46], [2.12, 14.81, 11.46], [-0.0, 10.58, 12.95], [-0.0, 14.81, 12.95], [4.23, 4.23, 14.45], [0.0, 12.7, 14.45], [2.12, 12.7, 15.94], [-2.12, 12.7, 15.94], [6.35, 6.35, 17.44], [-2.12, 10.58, 17.44], [0.0, 10.58, 18.94], [-0.0, 14.81, 18.94], [4.23, 4.23, 20.43], [0.0, 12.7, 20.43], [2.11, 12.77, 21.93], [-2.1, 12.66, 21.9], [-2.01, 14.78, 23.55], [-2.07, 10.53, 23.6], [0.05, 10.42, 25.09], [0.04, 14.83, 25.12], [-0.85, 12.63, 24.28], [-3.66, 9.13, 50.77], [-6.31, 8.95, 49.93], [-2.88, 5.53, 49.99], [2.11, 3.36, 48.86], [-2.35, 7.82, 48.78], [-0.93, 3.57, 47.83], [-5.63, 8.28, 47.55], [-0.56, 6.03, 46.76], [-5.59, 11.03, 46.52], [0.17, 2.47, 45.71], [-2.66, 8.12, 44.77], [-2.78, 5.43, 43.98], [-6.19, 8.84, 43.78], [0.02, 5.45, 42.93], [-3.81, 9.28, 42.66], [0.31, 2.35, 41.87], [-3.52, 6.18, 41.61], [2.7, 2.78, 40.74], [-0.73, 6.19, 40.55], [-0.84, 3.51, 39.77], [-3.66, 9.14, 38.81], [-6.37, 9.0, 38.03], [-2.94, 5.6, 37.84], [2.13, 3.35, 36.97], [-2.5, 7.99, 36.7], [-0.97, 3.62, 35.92], [-5.62, 8.27, 35.65], [-0.55, 6.02, 34.8], [-5.58, 11.07, 34.6], [0.17, 2.47, 33.82], [-2.74, 8.12, 32.92], [-2.81, 5.36, 32.1], [-6.2, 8.81, 31.82], [-0.06, 5.53, 31.13], [-3.66, 9.19, 30.73], [0.72, 1.88, 30.18], [-3.58, 6.2, 29.74], [-5.74, 11.14, 28.65], [-0.69, 6.15, 28.71], [-0.93, 3.59, 28.02], [1.98, 14.78, 50.77], [-0.67, 14.59, 49.93], [2.76, 11.17, 49.99], [7.75, 9.01, 48.86], [3.29, 13.47, 48.78], [4.71, 9.21, 47.83], [0.01, 13.92, 47.55], [5.09, 11.67, 46.76], [0.05, 16.67, 46.52], [5.82, 8.11, 45.71], [2.98, 13.76, 44.77], [2.86, 11.07, 43.98], [-0.55, 14.48, 43.78], [5.66, 11.09, 42.93], [1.84, 14.92, 42.66], [5.95, 8.0, 41.87], [2.12, 11.82, 41.61], [8.35, 8.42, 40.74], [4.91, 11.83, 40.55], [4.8, 9.15, 39.77], [1.99, 14.78, 38.81], [-0.72, 14.65, 38.03], [2.7, 11.24, 37.84], [7.78, 8.99, 36.97], [3.14, 13.63, 36.7], [4.67, 9.26, 35.92], [0.02, 13.91, 35.65], [5.09, 11.67, 34.8], [0.06, 16.71, 34.6], [5.82, 8.11, 33.82], [2.93, 13.8, 32.91], [2.83, 11.03, 32.12], [-0.51, 14.45, 31.84], [5.54, 11.16, 31.02], [1.96, 14.71, 30.68], [6.35, 7.54, 30.16], [2.01, 11.87, 29.78], [-0.06, 16.79, 28.67], [4.86, 11.85, 28.63], [4.83, 9.08, 28.12], [-0.84, 11.95, 50.77], [-3.49, 11.77, 49.93], [-0.06, 8.35, 49.99], [4.93, 6.19, 48.86], [0.47, 10.64, 48.78], [1.89, 6.39, 47.83], [-2.81, 11.1, 47.55], [2.26, 8.85, 46.76], [-2.77, 13.85, 46.52], [3.0, 5.29, 45.71], [0.16, 10.94, 44.77], [0.04, 8.25, 43.98], [-3.37, 11.66, 43.78], [2.84, 8.27, 42.93], [-0.99, 12.1, 42.66], [3.13, 5.17, 41.87], [-0.7, 9.0, 41.61], [5.52, 5.6, 40.74], [2.09, 9.01, 40.55], [1.98, 6.33, 39.77], [-0.83, 11.96, 38.81], [-3.54, 11.82, 38.03], [-0.12, 8.42, 37.84], [4.96, 6.17, 36.97], [0.32, 10.81, 36.7], [1.85, 6.44, 35.92], [-2.8, 11.09, 35.65], [2.27, 8.85, 34.8], [-2.76, 13.89, 34.6], [3.0, 5.29, 33.82], [0.12, 10.99, 32.95], [0.0, 8.21, 32.15], [-3.39, 11.63, 31.82], [2.73, 8.32, 31.13], [-0.91, 11.91, 30.74], [3.36, 4.89, 29.98], [-0.8, 9.1, 29.83], [-2.87, 13.94, 28.68], [2.2, 8.84, 28.66], [2.0, 6.24, 27.97]], "relaxed_positions_A": [[2.11, 2.87, 7.64], [-0.12, 2.04, 6.83], [0.11, 6.28, 6.84], [4.21, 12.63, 8.33], [0.02, 4.15, 8.33], [2.11, 4.22, 9.99], [-2.12, 4.22, 9.93], [2.12, 2.12, 11.46], [2.12, 6.35, 11.46], [0.0, 2.12, 12.95], [0.0, 6.35, 12.95], [-4.23, 4.23, 14.45], [0.0, 4.23, 14.45], [2.12, 4.23, 15.94], [-2.12, 4.23, 15.94], [-2.12, 6.35, 17.44], [-2.12, 2.12, 17.44], [0.0, 2.12, 18.94], [0.0, 6.35, 18.94], [-4.23, 4.23, 20.43], [0.0, 4.23, 20.43], [2.13, 4.21, 21.93], [-2.11, 4.24, 21.91], [-2.21, 6.33, 23.46], [-2.07, 2.1, 23.43], [0.07, 1.81, 24.83], [-0.02, 6.37, 24.86], [-0.41, 4.09, 25.79], [-2.12, 7.1, 7.64], [-4.35, 6.28, 6.83], [-4.12, 10.52, 6.84], [-0.03, 16.86, 8.33], [-4.21, 8.39, 8.33], [-2.12, 8.46, 9.99], [-6.35, 8.45, 9.93], [-2.12, 6.35, 11.46], [-2.12, 10.58, 11.46], [-4.23, 6.35, 12.95], [-4.23, 10.58, 12.95], [0.0, 0.0, 14.45], [-4.23, 8.46, 14.45], [-2.12, 8.46, 15.94], [-6.35, 8.46, 15.94], [2.12, 2.12, 17.44], [-6.35, 6.35, 17.44], [-4.23, 6.35, 18.94], [-4.23, 10.58, 18.94], [0.0, 0.0, 20.43], [-4.23, 8.46, 20.43], [-2.12, 8.48, 21.96], [-6.33, 8.42, 21.9], [-6.22, 10.57, 23.48], [-6.31, 6.37, 23.62], [-4.18, 6.3, 25.15], [-4.18, 10.73, 25.08], [-5.06, 8.5, 24.28], [6.34, 7.1, 7.64], [4.11, 6.28, 6.83], [4.35, 10.52, 6.84], [-0.03, 8.39, 8.33], [4.25, 8.39, 8.33], [6.34, 8.46, 9.99], [2.11, 8.45, 9.93], [6.35, 6.35, 11.46], [6.35, 10.58, 11.46], [4.23, 6.35, 12.95], [4.23, 10.58, 12.95], [0.0, 8.46, 14.45], [4.23, 8.46, 14.45], [6.35, 8.46, 15.94], [2.12, 8.46, 15.94], [2.12, 10.58, 17.44], [2.12, 6.35, 17.44], [4.23, 6.35, 18.94], [4.23, 10.58, 18.94], [0.0, 8.46, 20.43], [4.23, 8.46, 20.43], [6.35, 8.41, 21.93], [2.11, 8.49, 21.93], [2.02, 10.61, 23.44], [2.14, 6.35, 23.42], [4.26, 6.28, 24.9], [4.22, 10.84, 24.81], [4.53, 8.57, 25.82], [2.11, 11.33, 7.64], [-0.12, 10.51, 6.83], [0.11, 14.75, 6.84], [-4.26, 12.63, 8.33], [0.02, 12.62, 8.33], [2.11, 12.69, 9.99], [-2.12, 12.68, 9.93], [2.12, 10.58, 11.46], [2.12, 14.81, 11.46], [0.0, 10.58, 12.95], [0.0, 14.81, 12.95], [4.23, 4.23, 14.45], [0.0, 12.7, 14.45], [2.12, 12.7, 15.94], [-2.12, 12.7, 15.94], [6.35, 6.35, 17.44], [-2.12, 10.58, 17.44], [0.0, 10.58, 18.94], [0.0, 14.81, 18.94], [4.23, 4.23, 20.43], [0.0, 12.7, 20.43], [2.11, 12.76, 21.95], [-2.1, 12.66, 21.91], [-2.01, 14.77, 23.53], [-2.07, 10.55, 23.58], [0.06, 10.42, 25.12], [0.04, 14.83, 25.14], [-0.83, 12.63, 24.28], [-3.69, 9.14, 50.74], [-6.34, 8.95, 49.9], [-2.91, 5.53, 49.96], [2.08, 3.37, 48.83], [-2.38, 7.83, 48.75], [-0.96, 3.58, 47.8], [-5.66, 8.28, 47.52], [-0.58, 6.03, 46.73], [-5.62, 11.04, 46.49], [0.15, 2.48, 45.68], [-2.69, 8.13, 44.74], [-2.81, 5.43, 43.95], [-6.22, 8.85, 43.75], [-0.01, 5.45, 42.9], [-3.83, 9.28, 42.63], [0.28, 2.36, 41.84], [-3.55, 6.18, 41.58], [2.68, 2.78, 40.71], [-0.76, 6.2, 40.52], [-0.87, 3.52, 39.74], [-3.68, 9.15, 38.78], [-6.39, 9.01, 38.0], [-2.97, 5.61, 37.81], [2.11, 3.36, 36.94], [-2.53, 7.99, 36.67], [-1.0, 3.63, 35.89], [-5.65, 8.28, 35.62], [-0.58, 6.03, 34.77], [-5.61, 11.07, 34.57], [0.15, 2.48, 33.79], [-2.76, 8.13, 32.9], [-2.78, 5.37, 32.08], [-6.21, 8.81, 31.81], [-0.05, 5.55, 31.12], [-3.67, 9.21, 30.72], [0.7, 1.91, 30.16], [-3.56, 6.17, 29.73], [-5.75, 11.16, 28.65], [-0.68, 6.13, 28.68], [-0.93, 3.58, 28.01], [1.95, 14.78, 50.74], [-0.69, 14.59, 49.9], [2.73, 11.18, 49.96], [7.72, 9.01, 48.83], [3.26, 13.47, 48.75], [4.69, 9.22, 47.8], [-0.02, 13.93, 47.52], [5.06, 11.68, 46.73], [0.03, 16.68, 46.49], [5.79, 8.12, 45.68], [2.96, 13.77, 44.74], [2.84, 11.07, 43.95], [-0.58, 14.49, 43.75], [5.63, 11.1, 42.9], [1.81, 14.93, 42.63], [5.92, 8.0, 41.84], [2.1, 11.82, 41.58], [8.32, 8.43, 40.71], [4.88, 11.84, 40.52], [4.77, 9.16, 39.74], [1.96, 14.79, 38.78], [-0.75, 14.65, 38.0], [2.68, 11.25, 37.81], [7.75, 9.0, 36.94], [3.11, 13.64, 36.67], [4.64, 9.27, 35.89], [-0.01, 13.92, 35.62], [5.07, 11.67, 34.77], [0.03, 16.72, 34.57], [5.79, 8.12, 33.79], [2.94, 13.81, 32.89], [2.83, 11.05, 32.11], [-0.52, 14.46, 31.83], [5.53, 11.16, 31.03], [1.93, 14.73, 30.68], [6.29, 7.6, 30.12], [2.0, 11.86, 29.78], [-0.08, 16.8, 28.67], [4.89, 11.85, 28.63], [4.85, 9.06, 28.08], [-0.87, 11.96, 50.74], [-3.51, 11.77, 49.9], [-0.09, 8.35, 49.96], [4.9, 6.19, 48.83], [0.44, 10.65, 48.75], [1.86, 6.4, 47.8], [-2.84, 11.1, 47.52], [2.24, 8.85, 46.73], [-2.79, 13.86, 46.49], [2.97, 5.3, 45.68], [0.14, 10.95, 44.74], [0.02, 8.25, 43.95], [-3.4, 11.67, 43.75], [2.81, 8.27, 42.9], [-1.01, 12.1, 42.63], [3.1, 5.18, 41.84], [-0.72, 9.0, 41.58], [5.5, 5.6, 40.71], [2.06, 9.02, 40.52], [1.95, 6.34, 39.74], [-0.86, 11.97, 38.78], [-3.57, 11.83, 38.0], [-0.15, 8.43, 37.81], [4.93, 6.18, 36.94], [0.29, 10.81, 36.67], [1.82, 6.45, 35.89], [-2.83, 11.1, 35.62], [2.25, 8.85, 34.77], [-2.79, 13.89, 34.57], [2.97, 5.3, 33.79], [0.11, 11.01, 32.94], [-0.01, 8.24, 32.14], [-3.4, 11.63, 31.83], [2.73, 8.32, 31.12], [-0.92, 11.95, 30.74], [3.33, 4.92, 29.98], [-0.81, 9.1, 29.82], [-2.88, 13.96, 28.7], [2.23, 8.83, 28.65], [2.01, 6.22, 27.96]], "largest_force_eV_per_A": 0.026}, "notes_on_the_results": {"warnings": ["CuI's bare levels, and so the dipole, are those of its partly filled plane, and may be far from a real surface's. So may the line-up, where the crystals hardly bond.", "The joined cell has rearranged, moving an atom of Cu in CuI by 2.3 Å, and another search could end elsewhere.", "Alone, the slab of CuI has rearranged, moving an atom of Cu by 2.3 Å. Its bare levels are that slab's, and the work is measured against it."]}, "run_times": ["structure search with the learned potential PET-MAD and D3 (232 atoms): 577 s on 16 vCPUs (AMD EPYC).", "r²SCAN+rVV10 potentials and edges of a bulk crystal in our DFT code, 2 runs (2 to 20 atoms): 13 to 27 s each on 16 vCPUs (AMD EPYC, Intel Xeon).", "HSE06 band edges of a bulk crystal in our DFT code, 2 runs (2 to 20 atoms): 7 to 43 s each on 16 vCPUs (AMD EPYC).", "r²SCAN+rVV10 relaxation of a slab in our DFT code, 5 runs (112 to 232 atoms): 137 to 1,151 s each on 16 vCPUs (Intel Xeon).", "r²SCAN+rVV10 single point of a slab in our DFT code, 5 runs (112 to 232 atoms): 131 to 972 s each on 16 vCPUs (Intel Xeon)."]}